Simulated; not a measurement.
{"film": "amorphous In–Ga–Zn oxide (In:Ga:Zn = 4:1:1)", "defect": "an oxygen vacancy", "series": "Oxygen vacancies in amorphous In–Ga–Zn oxide (In:Ga:Zn = 4:1:1), from site to site", "method": "Plane-wave PAW DFT in our DFT code, at the one k-point (¼, ¼, ¼) and at the film's own fixed lattice. r²SCAN found the structures, with the middle of a smooth cutoff at 330 eV in the searches and then at 540 eV. HSE06, DD-PBE0 and HISS are single points at those structures, at 510 eV. DD-PBE0 has 1/ε∞ = 0.257 of exact exchange, by the film's calculated ε∞, and HISS is a double range-separated hybrid. An even number of electrons was relaxed without spin, and then tested for a lower magnetic state in r²SCAN, but in the hybrids only at saddles with a narrow gap. \"HSE06, relaxed\" is no single point, but has each structure converged again in HSE06. At each charge DFT relaxed starting structures about the site, and for a full shell that stayed there a learned potential proposed more. The lowest form at the site was taken, which needn't be the lowest in the cell. Where hops were searched, it then settled, step by step, into any lower minimum that it reaches with its electrons kept, either over less than 0.2 eV or, if that minimum is no hop away, by a way no higher than its lowest hop. Values are for the settled form unless they say otherwise. A vacancy lies at that O site of the perfect film which is left over when all O are matched to those by the least movement, so it can move while trapped electrons stay on some of the same metals. An ionised one often settles at another site, and its main level then includes that move. Annealing, which wasn't done, would let an ionised one find lower sites and the glass close up further about it, and so raise its levels. A hop moves an O or H by over 1.5 Å to another site, or changes what an H is bonded to. It keeps any trapped electrons at every minimum and saddle on its way, and in r²SCAN has a barrier back of at least 0.15 eV. Its barrier is r²SCAN's highest saddle over the start, with no zero-point energy or correction for images. Where it has several, those within 0.1 eV of that one were tested too, and some lower ones, as where its prefactor is large. Its rate adds the waiting time over any of them that lengthens the wait by a quarter or more in some method. An untested one may still be the slowest. A rate is along that one way, and counts no time in any minimum but the start. A hop's end may fall further. A single hop may be undone, so these aren't the activation energies of diffusion. Climbing-image nudged elastic bands (NEBs) ran towards the likeliest neighbouring minima. A saddle was sought at each hump, and any that converged was relaxed down both sides, until saddles, or NEBs with no hump, joined the two ends, or a few rounds had run. The lowest hops found are given, with each sort of end in turn. Rates are from harmonic transition-state theory with quantum modes and no thermal expansion, times Skodje and Truhlar's tunnelling factor for a parabolic barrier. A prefactor is one saddle's rate divided by exp(−barrier/kT), so it includes the zero-point energy, which the barrier leaves out. Every method's rate has r²SCAN's prefactor, in which any other mode within 15 cm⁻¹ of zero counts as 15. The modes are the whole cell's, at the lower cutoff. Structures and charges are r²SCAN's. In, Ga and Zn count as bonded to O within 2.65, 2.35 and 2.5 Å, and to H within 2.45, 2.2 and 2.25. A bond to O is broken or made if it passes that by 0.15 Å on both sides. Coordinates are in Å from the O, the vacant site, the H or the middle of two H.", "film's_making": "The film is modelled by 7 cubic, periodic and stoichiometric cells of 174 atoms, with no surface and no hydrogen of their own. A learned potential cooled each from a melt, at 10 K/ps from 1,900 to 700 K, at no pressure. 1 more of this film's cells was dropped for beginning to crystallise. r²SCAN relaxed the cells to zero pressure, though a cube keeps a shear stress of about 1 GPa, and aged them: it put a vacancy (neutral, and +2) or a proton at each O, or a hydride beside each metal atom, relaxed, undid that and relaxed again, and kept any form that was over 0.04 eV lower with no O–O or metal–metal bond. A wider search can still find lower ones. A sputtered or ALD film isn't made so, and its structure may differ.", "known_errors": "At 34 sites r²SCAN's search was repeated with twice the effort and another seed. Of their 50 lowest barriers, 37 stayed within 0.05 eV. The rest moved by a median of 24%, and three several-fold, mostly as the defect began in another form. At the full cutoff and with opposite finite differences, 12 hops' r²SCAN prefactors moved by 0.08 of a decade (root mean square; 20%), but the harmonic approximation itself wasn't tested. Converged again in cells eight times as large, in r²SCAN at the lower cutoff, 61 barriers moved by 0.10 eV (root mean square; 12% of their mean), and most where the defect rearranges the film widely. Nine more had saddles whose filled level lay over r²SCAN's conduction edge or within 0.3 eV of it, and at least four of those ionised. Even with their electrons kept at the defect, the nine fell by 25% on average (17% in HSE06 at those structures), and two by over 75%. At the same structures, 31 r²SCAN barriers differed in VASP by 0.05 eV (root mean square; 6%). Against the RPA at the same structures, 36 barriers of defects with H were on average 12% lower in r²SCAN, and 7 to 8% in HSE06 and DD-PBE0, while HISS's scattered by 12%. For 24 of bare vacancies, the root mean square difference was 5% in HSE06 and DD-PBE0, 10% in r²SCAN and 14% in HISS. ", "lab_check": "We found no measured barrier or rate that is known to be this defect's, so these values are unchecked. Models of films' anneals and transistors' drift that were built on like calculations have missed their tests against measurements.", "cell": {"atoms": "In48 Ga12 Zn12 O102", "side_Å": 13.23, "film's_density_g/cm³": 6.37}, "site": "cell 2, site 136 (In4), an O that was chosen at random, apart from its cell's others", "charges": [{"charge": "+2", "start": {"vacant_O_site_in_the_perfect_film": {"its_metals_(and_how_many_O_each_has)": "In at 2.05 Å (6 O), In at 2.18 Å (6 O), In at 2.26 Å (6 O), In at 2.46 Å (6 O)", "Bader_charge_e": -1.28, "electron's_potential_energy_over_the_mean_at_O_eV": 0.35}}, "search": "11 relaxations at neighbouring places, 37 NEBs and 38 saddles, after pooling with another search in this cell", "hops": [{"hop": "the vacancy moves", "saddles_on_the_way": 4, "at_the_highest": "a rearrangement on the way", "film's_change": {"furthest_move": "O by 2.11 Å", "move_over_0.5_Å": "11 O, 1 Ga, 1 In and 1 Zn", "bonds_broken": "5 In–O, 1 Ga–O and 2 Zn–O", "bonds_made": "6 In–O, 3 Ga–O and 3 Zn–O"}, "saddle": {"its_unstable_mode_moves_most": "O", "moving_O's_metals": "Ga at 1.84 Å (4 O), In at 2.07 Å (4 O)", "atoms_within_3.5_Å_of_the_moving_O_xyz": "O 0.00 0.00 0.00; Ga 0.09 -1.78 0.45; In -1.97 0.61 0.18; Ga 0.58 -0.76 -2.28; O 1.07 -2.14 -1.17; O -1.78 -2.07 0.11; O 0.88 0.92 -2.92; O 0.38 2.32 2.21; O 2.36 -0.60 2.24; O -2.95 0.42 -1.57; In 1.03 0.70 3.13; O -2.92 -0.21 1.89; O 3.18 0.44 -1.39", "imaginary_wavenumber_cm⁻¹": 134}, "end": {"metals_about_the_emptied_site": "In2Zn2"}, "end_over_the_start_eV": {"r²SCAN": 0.46, "HSE06": 0.37, "DD-PBE0": 0.38, "HISS": 0.4, "HSE06, relaxed": 0.37}, "barrier_eV": {"r²SCAN": 1.1, "HSE06": 1.03, "DD-PBE0": 1.04, "HISS": 1.09, "HSE06, relaxed": 1.01}, "barrier's_range_across_methods": {"eV": 0.09, "percent_of_their_mean": 8}, "zero-point_change_eV": 0.0, "other_saddles_that_slow_it": [{"over_r²SCAN's_highest_eV": {"r²SCAN": -0.17, "HSE06": -0.14, "DD-PBE0": -0.13, "HISS": -0.06}, "imaginary_wavenumber_cm⁻¹": 64, "zero-point_change_eV": -0.02, "prefactor_THz": {"100 °C": 21.0, "250 °C": 19.0, "400 °C": 19.0}}], "rates": {"100 °C": {"prefactor_THz": 13.0, "log10_of_the_rate_per_second": {"r²SCAN": -1.7, "HSE06": -0.8, "DD-PBE0": -0.9, "HISS": -1.7, "HSE06, relaxed": -0.6}, "range_in_decades": 1.2}, "250 °C": {"prefactor_THz": 14.0, "log10_of_the_rate_per_second": {"r²SCAN": 2.5, "HSE06": 3.2, "DD-PBE0": 3.1, "HISS": 2.5, "HSE06, relaxed": 3.4}, "range_in_decades": 0.8}, "400 °C": {"prefactor_THz": 14.0, "log10_of_the_rate_per_second": {"r²SCAN": 4.9, "HSE06": 5.4, "DD-PBE0": 5.3, "HISS": 4.9, "HSE06, relaxed": 5.5}, "range_in_decades": 0.7}}, "notes": ["Its rates count the other saddle given too, while the barrier and the prefactor beside them are those of r²SCAN's highest alone. A height over it is from single points at both saddles, as the search left them, with spin tested only at a narrow gap. Relaxed HSE06 takes HSE06's."]}, {"hop": "the vacancy moves", "saddles_on_the_way": 6, "at_the_highest": "a rearrangement on the way", "film's_change": {"furthest_move": "O by 2.33 Å", "move_over_0.5_Å": "7 O, 1 Ga and 2 In", "bonds_broken": "6 In–O and 2 Ga–O", "bonds_made": "6 In–O and 2 Ga–O"}, "saddle": {"its_unstable_mode_moves_most": "O", "moving_O's_metals": "In at 2.07 Å (5 O), In at 2.20 Å (5 O)", "atoms_within_3.5_Å_of_the_moving_O_xyz": "O 0.00 0.00 0.00; In 0.93 -0.31 -1.82; In -2.13 0.19 0.49; In 0.01 -1.59 2.36; O -1.52 -0.03 2.48; In -0.65 2.76 -1.09; O 0.01 1.55 -2.67; O -2.73 -0.53 -1.39; O -2.26 2.20 0.02; In 2.53 0.92 1.77; O 1.17 -2.79 1.14; O -0.59 -1.06 -3.02; O 1.27 -0.18 3.10; Zn -0.14 1.38 3.12; O 1.06 3.27 -0.03; O 3.38 -0.53 0.44; In -1.86 -2.39 -1.70", "imaginary_wavenumber_cm⁻¹": 86}, "end": {"metals_about_the_emptied_site": "In4"}, "end_over_the_start_eV": {"r²SCAN": 1.13, "HSE06": 0.98, "DD-PBE0": 0.99, "HISS": 0.93, "HSE06, relaxed": 0.96}, "barrier_eV": {"r²SCAN": 1.5, "HSE06": 1.42, "DD-PBE0": 1.43, "HISS": 1.51, "HSE06, relaxed": 1.38}, "barrier's_range_across_methods": {"eV": 0.13, "percent_of_their_mean": 9}, "zero-point_change_eV": 0.0, "other_saddles_that_slow_it": [{"over_r²SCAN's_highest_eV": {"r²SCAN": -0.16, "HSE06": -0.16, "DD-PBE0": -0.16, "HISS": -0.17}, "imaginary_wavenumber_cm⁻¹": 85, "zero-point_change_eV": 0.01, "prefactor_THz": {"100 °C": 2.9, "250 °C": 3.1, "400 °C": 3.2}}], "rates": {"100 °C": {"prefactor_THz": 32.0, "log10_of_the_rate_per_second": {"r²SCAN": -6.8, "HSE06": -5.7, "DD-PBE0": -5.9, "HISS": -6.9, "HSE06, relaxed": -5.2}, "range_in_decades": 1.7}, "250 °C": {"prefactor_THz": 33.0, "log10_of_the_rate_per_second": {"r²SCAN": -1.0, "HSE06": -0.3, "DD-PBE0": -0.4, "HISS": -1.1, "HSE06, relaxed": 0.1}, "range_in_decades": 1.2}, "400 °C": {"prefactor_THz": 33.0, "log10_of_the_rate_per_second": {"r²SCAN": 2.1, "HSE06": 2.7, "DD-PBE0": 2.6, "HISS": 2.0, "HSE06, relaxed": 2.9}, "range_in_decades": 0.9}}, "notes": ["Its rates count the other saddle given too, while the barrier and the prefactor beside them are those of r²SCAN's highest alone. A height over it is from single points at both saddles, as the search left them, with spin tested only at a narrow gap. Relaxed HSE06 takes HSE06's."]}, {"hop": "the vacancy moves", "saddles_on_the_way": 5, "film's_change": {"furthest_move": "O by 1.71 Å", "move_over_0.5_Å": "12 O, 2 Ga and 1 Zn", "bonds_broken": "6 In–O, 2 Ga–O and 1 Zn–O", "bonds_made": "7 In–O, 3 Ga–O and 2 Zn–O"}, "saddle": {"its_unstable_mode_moves_most": "O", "moving_O's_metals": "In at 2.10 Å (5 O), In at 2.13 Å (6 O), In at 2.49 Å (6 O)", "atoms_within_3.5_Å_of_the_moving_O_xyz": "O 0.00 0.00 0.00; In -1.86 0.44 -0.86; In 1.64 1.10 -0.77; Ga -0.39 1.94 1.38; In 1.25 -1.25 1.75; O 0.22 0.47 2.61; O 2.72 -0.17 0.69; O 0.36 2.89 -0.17; O -1.62 -1.06 -2.25; In -0.40 -2.65 -1.65; O -2.21 2.03 1.09; O 0.80 1.69 -2.68; O -3.46 -0.25 0.22", "imaginary_wavenumber_cm⁻¹": 126}, "end": {"metals_about_the_emptied_site": "In2Ga"}, "end_over_the_start_eV": {"r²SCAN": 1.21, "HSE06": 1.22, "DD-PBE0": 1.23, "HISS": 1.32}, "barrier_eV": {"r²SCAN": 1.51, "HSE06": 1.49, "DD-PBE0": 1.51, "HISS": 1.63, "HSE06, relaxed": 1.48}, "barrier's_range_across_methods": {"eV": 0.16, "percent_of_their_mean": 10}, "zero-point_change_eV": 0.01, "rates": {"100 °C": {"prefactor_THz": 1.9, "log10_of_the_rate_per_second": {"r²SCAN": -8.1, "HSE06": -7.8, "DD-PBE0": -8.1, "HISS": -9.8, "HSE06, relaxed": -7.7}, "range_in_decades": 2.1}, "250 °C": {"prefactor_THz": 1.9, "log10_of_the_rate_per_second": {"r²SCAN": -2.2, "HSE06": -2.0, "DD-PBE0": -2.2, "HISS": -3.5, "HSE06, relaxed": -2.0}, "range_in_decades": 1.5}, "400 °C": {"prefactor_THz": 2.0, "log10_of_the_rate_per_second": {"r²SCAN": 1.0, "HSE06": 1.2, "DD-PBE0": 1.0, "HISS": 0.1, "HSE06, relaxed": 1.2}, "range_in_decades": 1.2}}, "notes": ["At the end, relaxing in HSE06 led to another structure, with a move of 0.6 Å, so that has no value."]}, {"hop": "the vacancy moves", "saddles_on_the_way": 5, "film's_change": {"furthest_move": "O by 1.58 Å", "move_over_0.5_Å": "10 O, 2 Ga and 2 In", "bonds_broken": "7 In–O and 2 Ga–O", "bonds_made": "5 In–O and 3 Ga–O"}, "saddle": {"its_unstable_mode_moves_most": "O", "moving_O's_metals": "In at 1.99 Å (6 O), In at 2.02 Å (5 O), In at 2.08 Å (6 O)", "atoms_within_3.5_Å_of_the_moving_O_xyz": "O 0.00 0.00 0.00; In 1.07 -1.12 1.25; In -0.86 1.51 1.02; In -0.35 0.38 -2.02; O -1.32 2.07 -0.97; O -1.18 -1.57 -1.79; O 0.19 0.26 2.76; O 1.95 -0.60 -2.10; In -2.25 -1.99 0.04; O -0.99 -2.12 1.92; O 1.36 -2.72 -0.25; O 2.92 0.49 1.83", "imaginary_wavenumber_cm⁻¹": 100}, "end": {"metals_about_the_emptied_site": "In3Ga"}, "end_over_the_start_eV": {"r²SCAN": 0.84, "HSE06": 0.65, "DD-PBE0": 0.65, "HISS": 0.52, "HSE06, relaxed": 0.64}, "barrier_eV": {"r²SCAN": 1.62, "HSE06": 1.41, "DD-PBE0": 1.42, "HISS": 1.37, "HSE06, relaxed": 1.39}, "barrier's_range_across_methods": {"eV": 0.25, "percent_of_their_mean": 17}, "zero-point_change_eV": 0.05, "other_saddles_that_slow_it": [{"over_r²SCAN's_highest_eV": {"r²SCAN": -0.07, "HSE06": -0.01, "DD-PBE0": 0.0, "HISS": 0.09}, "imaginary_wavenumber_cm⁻¹": 102, "zero-point_change_eV": 0.02, "prefactor_THz": {"100 °C": 9.0, "250 °C": 10.0, "400 °C": 11.0}}], "rates": {"100 °C": {"prefactor_THz": 13.0, "log10_of_the_rate_per_second": {"r²SCAN": -8.8, "HSE06": -6.3, "DD-PBE0": -6.4, "HISS": -6.7, "HSE06, relaxed": -6.1}, "range_in_decades": 2.7}, "250 °C": {"prefactor_THz": 18.0, "log10_of_the_rate_per_second": {"r²SCAN": -2.5, "HSE06": -0.8, "DD-PBE0": -0.8, "HISS": -1.1, "HSE06, relaxed": -0.6}, "range_in_decades": 1.9}, "400 °C": {"prefactor_THz": 21.0, "log10_of_the_rate_per_second": {"r²SCAN": 1.0, "HSE06": 2.3, "DD-PBE0": 2.3, "HISS": 2.1, "HSE06, relaxed": 2.4}, "range_in_decades": 1.4}}, "notes": ["Its rates count the other saddle given too, while the barrier and the prefactor beside them are those of r²SCAN's highest alone. A height over it is from single points at both saddles, as the search left them, with spin tested only at a narrow gap. Relaxed HSE06 takes HSE06's."]}], "notes": ["The search ended while the defect was still finding lower forms, so few of this one's hops were tried."]}, {"charge": "0", "start": {"vacant_O_site_in_the_perfect_film": {"its_metals_(and_how_many_O_each_has)": "In at 2.05 Å (6 O), In at 2.18 Å (6 O), In at 2.26 Å (6 O), In at 2.46 Å (6 O)", "Bader_charge_e": -1.28, "electron's_potential_energy_over_the_mean_at_O_eV": 0.35}, "trapped_electrons": {"of_the_highest_filled_level": "In with 4 O has 18% (and gains 0.57 e), In with 3 O has 17% (and gains 0.57 e)", "closest_of_those_metals": "In–In at 2.98 Å, against 4.03 in the perfect film"}}, "search": "12 relaxations at neighbouring places, 11 NEBs and 12 saddles", "ionising": "It can give electrons to the conduction band. In r²SCAN the lowest such way found has its top 0.00 eV over the start. That is only an upper bound, and has no rate, since the band lies well over its true edge at this k-point.", "hops": "None with a converged saddle and its electrons trapped all the way was found within about 3.5 eV, which doesn't show that there is none."}], "note_on_the_runs": "A run of rough relaxations has up to four, with the time of all and the steps of the longest.", "run_times": ["rough r²SCAN relaxations of a search, in our DFT code, 3 runs (173 atoms): 254 to 511 s each on 8 vCPUs (AMD EPYC).", "rough r²SCAN bands, with their saddles and descents, in our DFT code, 37 runs (173 atoms): 114 to 3,207 s each on 8 vCPUs (AMD EPYC, Intel Xeon).", "a rough r²SCAN saddle and its descents, in our DFT code, 3 runs (173 atoms): 533 to 775 s each on 4 vCPUs (AMD EPYC 9755, Intel Xeon).", "r²SCAN saddle search and single point, in our DFT code, 4 runs (173 atoms): 221 to 388 s each on 8 vCPUs (AMD EPYC, AMD EPYC 9755).", "single points in HSE06, DD-PBE0, HISS, with the search for lower states, in our DFT code, 8 runs (173 atoms): 39 to 53 s each on one H100.", "HSE06 saddle search and single point, in our DFT code, 4 runs (173 atoms): 31 to 40 s each on one H100.", "r²SCAN relaxation and single point, in our DFT code, 5 runs (173 atoms): 183 to 908 s each on 8 vCPUs (AMD EPYC, AMD EPYC 9755, Intel Xeon).", "HSE06 relaxation and single point, in our DFT code, 4 runs (173 atoms): 22 to 30 s each on one H100.", "the whole cell's rough r²SCAN force constants, by finite differences, in our DFT code, 9 runs (173 atoms): 204 to 262 s each on one H100.", "rough r²SCAN relaxations of a search, in our DFT code, 3 runs (173 atoms): 448 to 539 s each on 4 vCPUs (AMD EPYC).", "rough r²SCAN bands, with their saddles and descents, in our DFT code, 11 runs (173 atoms): 391 to 4,661 s each on 4 vCPUs (AMD EPYC, Intel Xeon).", "single points in r²SCAN, HSE06, DD-PBE0, HISS, with the search for lower states, in our DFT code, 7 runs (173 atoms): 42 to 61 s each on one H100."]}